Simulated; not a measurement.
{"formula": "Gd4CoI5", "space_group": "P-1", "property": "magnetic ground state among collinear orders", "method": {"name": "r²SCAN+rVV10", "program": "dft", "known_error": "On oxides and halides that come out as metals without a U in our tests, it told rightly whether a magnet has a net moment or is an antiferromagnet in 25 of 44, and gave moments to 32 of 38 that have no magnetic order. Its competing phases and elements may have used any of our builds. Put on one zero, their energies agreed within 0.13 meV per atom in nine of ten, but about one magnetic run in fifty ended in another state."}, "notes": ["The moments are spins alone, and a site's is that within a sphere whose radius is about 0.4 of its atom's shortest bond.", "A label such as Gd1 counts that element's sites, in the structure's order.", "The values with spin–orbit coupling rest on a further run, with no atom moved and the spins started along c. All the others leave it out.", "Plain r²SCAN's moments in the antiferromagnetic metals that we tested were about right where the measured ones are large, but 1 to 2 μB too high where those are about 2 μB or less. Plain r²SCAN also gives moments, small or large, to many metals that have no magnetic order.", "Without a U, r²SCAN+rVV10 can turn an insulating oxide or halide with moments into a metal."], "caution": "Some of these results are doubtful; see the notes after them.", "values": {"magnetic_order": "antiferromagnetic", "kind_of_order_is_decided_in_this_method": true, "net_moment_μB_per_formula_unit": 0.0, "site_moments_μB": {"Gd1": [7.12, -7.12], "Gd2": [7.11, -7.11], "Co": [1.09, -1.09]}, "with_spin_orbit": {"sizes_of_spin_moments_μB": {"Gd": 7.08, "Co": 1.09}}, "without_it_on_the_same_k_points": {"sizes_of_spin_moments_μB": {"Gd": 7.11, "Co": 1.09}}, "list_of_orders": [{"order": "spins opposed in none of the Co–Co pairs at 4.19 Å, none of the Gd1–Gd1 pairs at 5.09 Å, all at 5.12 Å, none of the Gd2–Gd2 pairs at 5.16 Å, all of the Gd1–Gd2 pairs at 6.66 Å and all of the Co–Gd1 pairs at 2.54 Å", "energy_meV_per_magnetic_atom": -0.6}, {"order": "Co opposed to Gd (spins opposed in none of the Co–Co pairs at 4.19 Å, none of the Gd1–Gd1 pairs at 5.09 Å, none at 5.12 Å, none of the Gd2–Gd2 pairs at 5.16 Å, none of the Gd1–Gd2 pairs at 6.66 Å and all of the Co–Gd1 pairs at 2.54 Å)", "energy_meV_per_magnetic_atom": 0}, {"order": "spins opposed in none of the Co–Co pairs at 4.19 Å, none of the Gd1–Gd1 pairs at 5.09 Å, all at 5.12 Å, all of the Gd2–Gd2 pairs at 5.16 Å, all of the Gd1–Gd2 pairs at 6.66 Å and all of the Co–Gd1 pairs at 2.54 Å", "energy_meV_per_magnetic_atom": 0.2}, {"order": "the ground state's order (spins opposed in all of the Co–Co pairs at 4.19 Å, none of the Gd1–Gd1 pairs at 5.09 Å, half at 5.12 Å, all of the Gd2–Gd2 pairs at 5.16 Å, all of the Gd1–Gd2 pairs at 6.66 Å and all of the Co–Gd1 pairs at 2.54 Å)", "energy_meV_per_magnetic_atom": 16.3}]}, "structure": {"cell": {"a": 4.168, "b": 8.815, "c": 9.656, "alpha": 102.87, "beta": 102.29, "gamma": 91.18}, "sites": [["Gd", "2i", 0.1374, 0.0715, 0.2761], ["Gd", "2i", 0.4735, 0.2103, 0.0004], ["Co", "1a", 0, 0, 0], ["I", "1c", 0, 0.5, 0], ["I", "2i", 0.3209, 0.655, 0.6592], ["I", "2i", 0.3361, 0.1727, 0.6516]], "relaxed_in": "r²SCAN+rVV10", "starting_structure": "a guess, made by putting other elements into another crystal's structure, and relaxing or resizing it with learned potentials"}, "ground_state": {"method": "r²SCAN+rVV10", "program": "dft", "energy_above_hull_meV_per_atom": 0}, "notes_on_the_results": {"notes": ["By their coarse meshes of k-points, the list's energies can be several meV off.", "The crystal's relaxation began in space group C2/m with 10 atoms in the primitive cell, and didn't keep that symmetry.", "Co spins are opposed in all of the Co–Co pairs at 4.17 Å. Gd spins are parallel out to 3.70 Å, and opposed in all of the Gd2–Gd2 pairs at 3.72 Å and in all of the Gd1–Gd2 pairs at 3.83 Å.", "This is the lowest state found from 34 collinear starts. The list's distances and energies, per Gd or Co atom, are from rougher runs with fewer k-points, on the structure relaxed from parallel spins. With the two compared states relaxed and with the full k-points, this state lies 4.9 meV per Gd or Co atom below the state that parallel spins led to. The order that is lowest in the list ends 4.2 meV per Gd or Co atom above this one. Some spins of a parallel start turned over by themselves, so there is no relaxed parallel state to compare with. The list leaves out further states, from +0.8 up.", "This order ends lower than in the list, after a relaxation that strains the crystal by up to 1.2% and shifts atoms by up to 0.12 Å."]}}